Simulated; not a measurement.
{"material": "P4/nmm BiOI(001) on Fm-3m LaN(100)", "family": "junctions of semiconductors and insulators", "design": {"substrate": "LaN", "film": "BiOI", "fit": 1}, "method": "One abrupt interface between two stoichiometric slabs in vacuum, at 0 K, with the film strained to the substrate. Indices are on the axes of each space group's standard setting. Each crystal was relaxed beforehand in r²SCAN+rVV10 in VASP. The learned potential PET-MAD ranked its faces and endings, and with D3 chose the arrangement, and but for magnetic metals and some other magnets set the film's thinning and inner displacements and each slab's far face, which DFT holds as they are. r²SCAN+rVV10 in our DFT code (PAW, 480 eV, dipole correction) relaxed up to 6 Å on each side of the interface, and the same atoms of each slab alone, for up to three pairs of endings. The values are those of the pair with the highest work of separation less the cost of its two cuts, which is the potential's less what the bare slabs gain in DFT. Band edges are those of the unstrained bulk crystals in HSE06, plus any spin–orbit shift, lined up by the atoms' potentials in each slab's middle, and followed to the interface along any field there. The spin–orbit shifts of LaN and BiOI are HSE06's own, on that build. They're how far the whole zone's edges move, against the mean potential, when the coupling is turned on.", "check_against_measurements": {"summary": "The valence offsets were compared with published measurements on 103 pairs, whatever face was measured, and the conduction offsets on 40, many of them derived from measured gaps. They were 0.91 and 0.93 eV off (root mean square). Half of the valence offsets were within 0.38 eV, but 19 missed by over 1 eV, and the worst by 3.9 eV. Sorted afterwards, those with a face that is said to be made neutral by a partly filled plane, or with a warning of a field, did no better than predicting no change, and those with a gap of over 6 eV were about 1.2 eV off. The work and the dipole are unchecked. About a fifth of the library was added after this comparison: most of its magnets, ordered alloys and semimetals, every crystal of over 24 atoms, and those with Pr, Nd or a noble gas.", "properties": {"valence offset": {"bar": "missed, with a mean error in a change of 0.92 eV, against a bar of 0.35 and 1.76 for predicting no change", "least_change_taken_as_resolved": "0.95 eV"}, "conduction offset": {"bar": "missed, with a mean error in a change of 0.70 eV, against a bar of 0.35 and 1.42 for predicting no change", "least_change_taken_as_resolved": "0.95 eV"}}}, "known_limit": "Our DFT code often warns that a k-mesh, which is shifted off Γ, lacks the crystal's symmetry. For 107 bulk crystals with that warning, the HSE06 gaps were within 0.1 eV of VASP's. Its effect on the slabs is untested.", "warnings": ["Nothing tests how far the two crystals would react in time, or whether this interface could be grown. Other faces, endings or oxygen contents can give very different values."], "caution": "Some of these results are doubtful; see the notes after them.", "substrate": {"formula": "LaN", "space_group": "Fm-3m", "lattice_lengths_A": [5.29, 5.29, 5.29], "face": "(100)", "cells_in_the_ending": 1, "outer_planes_before_relaxing": "LaN, LaN at 2.6 Å", "on_the_relaxed_bare_face": "each element's outermost atom lies at a depth of 0.0 Å for La and 0.2 Å for N", "hse06_gap_eV": 0.61, "r2scan_rvv10_gap_without_spin_orbit_coupling_eV": 0.13, "spin_orbit_coupling_included": true, "bare_ionisation_energy_eV": 3.38, "bare_electron_affinity_eV": 2.77}, "film": {"formula": "BiOI", "space_group": "P4/nmm", "lattice_lengths_A": [3.995, 3.995, 9.234], "face": "(001)", "cells_in_the_ending": 1, "outer_planes_before_relaxing": "I, Bi at 1.8 Å", "on_the_relaxed_bare_face": "each element's outermost atom lies at a depth of 0.0 Å for I, 1.8 Å for Bi and 2.9 Å for O", "note": "The lattice lengths are the unstrained crystal's, and the bare levels the strained film's.", "hse06_gap_eV": 1.89, "r2scan_rvv10_gap_without_spin_orbit_coupling_eV": 1.91, "spin_orbit_coupling_included": true, "bare_ionisation_energy_eV": 6.97, "bare_electron_affinity_eV": 5.08}, "fit": "4 cells of BiOI(001) on 5 of LaN(100), with [010] along [01-3], in 70.0 Å² and 138 atoms; the film is strained by +4.7% and +4.7% in the plane and −4.7% along its normal", "values": {"valence_offset_eV": null, "conduction_offset_eV": null, "work_of_separation_J_per_m2": 0.53, "shortest_distance_across_A": 3.45, "interface_dipole_eV": null, "alignment": null}, "standard_errors": {"valence_offset_eV": null, "conduction_offset_eV": null, "interface_dipole_eV": null}, "definitions": {"valence_offset_eV": "The film's valence edge less the substrate's.", "conduction_offset_eV": "The film's conduction edge less the substrate's.", "work_of_separation_J_per_m2": "The energy to part the interface into two relaxed slabs, with the film still strained.", "shortest_distance_across_A": "The shortest distance between an atom of the substrate and one of the film.", "interface_dipole_eV": "How far joining raises the film's levels against the substrate's, from where a common vacuum level puts them.", "standard_errors": "Rough allowances for tied endings, a field in a slab, charge in r²SCAN's bands or a semimetal's gap on the k-mesh. They aren't statistical, and leave out the method's own error."}, "search": ["the learned potential PET-MAD, with D3's dispersion, relaxed 32 placings, and has a work of separation of 0.79 J/m² for this one", "LaN ends, before relaxing and in one cell of its face, in LaN, LaN at 2.6 Å", "BiOI ends, before relaxing and in one cell of its face, in I, Bi at 1.8 Å"], "other_endings": [], "bonding": "shortest distance across 3.45 Å (I–La, the film's atom first); contacts within 1.17 times their covalent radii and 0.7 Å of both atoms' shortest: I–La 8.6 per nm² at 3.45–3.95 Å", "structure": {"cell_A": [[3.741, 7.481, 0.0], [-7.481, 3.741, 0.0], [0.0, 0.0, 51.84]], "symbols": "La N La N La N La N La N La N La N La N La N La N La N La N La N La N La N La N La N La N La N La N La N La N La N La N La N La N La N La N La N La N La N La N La N La N La N La N La N La N La N La N La N La N La N La N La N I Bi O O Bi I I Bi O O Bi I I Bi O O Bi I I Bi O O Bi I I Bi O O Bi I I Bi O O Bi I I Bi O O Bi I I Bi O O Bi I", "substrate_atoms": 90, "positions_from_the_learned_potential_A": [[-3.74, 3.74, 6.51], [-1.88, 5.6, 6.61], [-1.87, 5.61, 9.04], [-3.74, 3.74, 8.96], [-3.74, 3.74, 11.63], [-1.87, 5.61, 11.63], [-1.87, 5.61, 14.28], [-3.74, 3.74, 14.28], [-3.74, 3.74, 16.92], [-1.87, 5.61, 16.92], [-1.87, 5.61, 19.57], [-3.74, 3.74, 19.57], [-3.74, 3.74, 22.21], [-1.87, 5.61, 22.21], [-1.87, 5.6, 24.82], [-3.73, 3.74, 24.83], [-3.67, 3.69, 27.43], [-2.02, 5.59, 27.21], [-3.74, 7.48, 6.51], [-1.88, 9.34, 6.61], [-1.87, 9.35, 9.04], [-3.74, 7.48, 8.96], [-3.74, 7.48, 11.63], [-1.87, 9.35, 11.63], [-1.87, 9.35, 14.28], [-3.74, 7.48, 14.28], [-3.74, 7.48, 16.92], [-1.87, 9.35, 16.92], [-1.87, 9.35, 19.57], [-3.74, 7.48, 19.57], [-3.74, 7.48, 22.21], [-1.87, 9.35, 22.21], [-1.86, 9.35, 24.81], [-3.74, 7.49, 24.82], [-3.75, 7.45, 27.37], [-1.93, 9.43, 27.2], [-7.48, 3.74, 6.51], [-5.62, 5.6, 6.61], [-5.61, 5.61, 9.04], [-0.0, 0.0, 8.96], [-7.48, 3.74, 11.63], [-5.61, 5.61, 11.63], [-5.61, 5.61, 14.28], [0.0, 0.0, 14.28], [0.0, 0.0, 16.92], [-5.61, 5.61, 16.92], [-5.61, 5.61, 19.57], [-7.48, 3.74, 19.57], [0.0, 0.0, 22.21], [-5.61, 5.61, 22.21], [-5.61, 5.59, 24.82], [-7.46, 3.74, 24.87], [-3.68, 11.19, 27.42], [-5.77, 5.74, 27.2], [0.0, 3.74, 6.51], [1.86, 5.6, 6.61], [1.87, 5.61, 9.04], [-0.0, 3.74, 8.96], [0.0, 3.74, 11.63], [1.87, 5.61, 11.63], [1.87, 5.61, 14.28], [-0.0, 3.74, 14.28], [-0.0, 3.74, 16.92], [1.87, 5.61, 16.92], [1.87, 5.61, 19.57], [0.0, 3.74, 19.57], [-0.0, 3.74, 22.21], [1.87, 5.61, 22.21], [1.88, 5.61, 24.81], [-0.0, 3.76, 24.83], [0.07, 3.79, 27.42], [1.82, 5.58, 27.19], [0.0, 7.48, 6.51], [-1.88, 1.86, 6.61], [-1.87, 1.87, 9.04], [-0.0, 7.48, 8.96], [0.0, 7.48, 11.63], [-1.87, 1.87, 11.63], [-1.87, 1.87, 14.28], [-0.0, 7.48, 14.28], [-0.0, 7.48, 16.92], [-1.87, 1.87, 16.92], [-1.87, 1.87, 19.57], [0.0, 7.48, 19.57], [-0.0, 7.48, 22.21], [-1.87, 1.87, 22.21], [-1.85, 1.87, 24.82], [-0.0, 7.48, 24.81], [0.02, 7.51, 27.37], [-2.06, 1.79, 27.19], [1.3, 3.76, 45.33], [0.34, 6.55, 43.55], [-0.59, 4.69, 42.42], [2.22, 5.62, 42.42], [1.27, 3.75, 41.28], [0.35, 6.56, 39.52], [1.28, 3.75, 36.53], [0.34, 6.56, 34.77], [-0.59, 4.69, 33.59], [2.22, 5.62, 33.59], [1.29, 3.74, 32.51], [0.35, 6.58, 30.64], [3.17, 7.5, 45.33], [-1.54, 2.81, 43.55], [1.28, 8.43, 42.42], [0.35, 1.88, 42.42], [3.14, 7.49, 41.28], [-1.52, 2.82, 39.52], [3.15, 7.49, 36.53], [-1.53, 2.82, 34.77], [1.29, 8.43, 33.58], [0.35, 1.87, 33.58], [3.13, 7.5, 32.52], [-1.46, 2.88, 30.54], [-2.44, 5.63, 45.33], [-3.41, 8.42, 43.55], [-4.33, 6.56, 42.42], [-1.52, 7.49, 42.42], [-2.47, 5.62, 41.28], [-3.39, 8.43, 39.52], [-2.46, 5.62, 36.53], [-3.4, 8.43, 34.77], [-4.34, 6.54, 33.59], [-1.53, 7.49, 33.59], [-2.45, 5.62, 32.51], [-3.44, 8.41, 30.63], [-0.57, 9.37, 45.33], [-5.28, 4.68, 43.55], [-2.46, 10.3, 42.42], [-3.39, 3.75, 42.42], [-0.6, 9.36, 41.28], [-5.26, 4.69, 39.52], [-0.59, 9.36, 36.53], [-5.27, 4.69, 34.77], [-2.46, 10.29, 33.58], [-3.39, 3.74, 33.58], [-0.61, 9.37, 32.51], [-5.25, 4.57, 30.53]], "relaxed_positions_A": [[-3.74, 3.74, 6.51], [-1.88, 5.6, 6.61], [-1.87, 5.61, 9.04], [-3.74, 3.74, 8.96], [-3.74, 3.74, 11.63], [-1.87, 5.61, 11.63], [-1.87, 5.61, 14.28], [-3.74, 3.74, 14.28], [-3.74, 3.74, 16.92], [-1.87, 5.61, 16.92], [-1.87, 5.61, 19.57], [-3.74, 3.74, 19.57], [-3.74, 3.74, 22.21], [-1.87, 5.61, 22.21], [-1.85, 5.6, 24.87], [-3.74, 3.74, 24.9], [-3.66, 3.7, 27.5], [-2.08, 5.62, 27.26], [-3.74, 7.48, 6.51], [-1.88, 9.34, 6.61], [-1.87, 9.35, 9.04], [-3.74, 7.48, 8.96], [-3.74, 7.48, 11.63], [-1.87, 9.35, 11.63], [-1.87, 9.35, 14.28], [-3.74, 7.48, 14.28], [-3.74, 7.48, 16.92], [-1.87, 9.35, 16.92], [-1.87, 9.35, 19.57], [-3.74, 7.48, 19.57], [-3.74, 7.48, 22.21], [-1.87, 9.35, 22.21], [-1.84, 9.35, 24.87], [-3.74, 7.48, 24.9], [-3.69, 7.47, 27.46], [-2.01, 9.4, 27.25], [-7.48, 3.74, 6.51], [-5.62, 5.6, 6.61], [-5.61, 5.61, 9.04], [-0.0, 0.0, 8.96], [-7.48, 3.74, 11.63], [-5.61, 5.61, 11.63], [-5.61, 5.61, 14.28], [0.0, 0.0, 14.28], [0.0, 0.0, 16.92], [-5.61, 5.61, 16.92], [-5.61, 5.61, 19.57], [-7.48, 3.74, 19.57], [0.0, 0.0, 22.21], [-5.61, 5.61, 22.21], [-5.59, 5.6, 24.88], [-7.47, 3.74, 24.95], [-3.66, 11.21, 27.48], [-5.82, 5.7, 27.25], [0.0, 3.74, 6.51], [1.86, 5.6, 6.61], [1.87, 5.61, 9.04], [-0.0, 3.74, 8.96], [0.0, 3.74, 11.63], [1.87, 5.61, 11.63], [1.87, 5.61, 14.28], [0.0, 3.74, 14.28], [0.0, 3.74, 16.92], [1.87, 5.61, 16.92], [1.87, 5.61, 19.57], [0.0, 3.74, 19.57], [0.0, 3.74, 22.21], [1.87, 5.61, 22.21], [1.9, 5.61, 24.87], [-0.0, 3.75, 24.91], [0.08, 3.77, 27.49], [1.73, 5.61, 27.25], [0.0, 7.48, 6.51], [-1.88, 1.86, 6.61], [-1.87, 1.87, 9.04], [-0.0, 7.48, 8.96], [0.0, 7.48, 11.63], [-1.87, 1.87, 11.63], [-1.87, 1.87, 14.28], [0.0, 7.48, 14.28], [0.0, 7.48, 16.92], [-1.87, 1.87, 16.92], [-1.87, 1.87, 19.57], [0.0, 7.48, 19.57], [0.0, 7.48, 22.21], [-1.87, 1.87, 22.21], [-1.84, 1.87, 24.88], [-0.0, 7.47, 24.89], [0.06, 7.48, 27.45], [-2.1, 1.84, 27.24], [1.3, 3.76, 45.38], [0.33, 6.55, 43.61], [-0.59, 4.69, 42.47], [2.22, 5.62, 42.47], [1.27, 3.75, 41.34], [0.35, 6.55, 39.58], [1.28, 3.75, 36.58], [0.34, 6.56, 34.82], [-0.59, 4.69, 33.67], [2.21, 5.62, 33.67], [1.28, 3.74, 32.59], [0.34, 6.57, 30.76], [3.17, 7.5, 45.38], [-1.54, 2.81, 43.61], [1.28, 8.43, 42.47], [0.35, 1.88, 42.47], [3.14, 7.49, 41.34], [-1.52, 2.81, 39.58], [3.15, 7.49, 36.58], [-1.53, 2.82, 34.82], [1.3, 8.43, 33.67], [0.36, 1.87, 33.67], [3.13, 7.5, 32.6], [-1.46, 2.85, 30.68], [-2.44, 5.63, 45.38], [-3.41, 8.42, 43.61], [-4.33, 6.56, 42.47], [-1.52, 7.49, 42.47], [-2.47, 5.62, 41.34], [-3.39, 8.42, 39.58], [-2.46, 5.62, 36.58], [-3.4, 8.43, 34.82], [-4.34, 6.54, 33.67], [-1.54, 7.49, 33.67], [-2.45, 5.62, 32.58], [-3.44, 8.42, 30.76], [-0.57, 9.37, 45.38], [-5.28, 4.68, 43.61], [-2.46, 10.3, 42.47], [-3.39, 3.75, 42.47], [-0.6, 9.36, 41.34], [-5.26, 4.68, 39.58], [-0.59, 9.36, 36.58], [-5.27, 4.69, 34.82], [-2.46, 10.28, 33.67], [-3.38, 3.74, 33.67], [-0.61, 9.38, 32.58], [-5.24, 4.59, 30.67]], "largest_force_eV_per_A": 0.036}, "notes_on_the_results": {"warnings": ["The slab of BiOI carries a field. The values are less sure for that.", "In the slab of BiOI, the elements' potentials have shifted from the bulk's by amounts that differ by 0.26 eV, and their mean places its edges.", "The comparison with measurements had no search of the whole zone, and took every spin–orbit shift from r²SCAN, so it doesn't test how the edges of LaN and BiOI are found here."], "why_null": "Values of valence_offset_eV, conduction_offset_eV, interface_dipole_eV and alignment that aren't known to be sound are left out."}, "run_times": ["structure search with the learned potential PET-MAD and D3 (138 atoms): 235 s on 16 vCPUs (AMD EPYC).", "r²SCAN+rVV10 potentials and edges of a bulk crystal in our DFT code, 2 runs (2 to 6 atoms): 3 to 7 s each on 16 vCPUs (AMD EPYC).", "HSE06 band edges of a bulk crystal in our DFT code, 2 runs (2 to 6 atoms): 4 to 9 s each on 16 vCPUs (AMD EPYC, Intel Xeon).", "r²SCAN+rVV10 relaxation of a slab in our DFT code, 3 runs (48 to 138 atoms): 21 to 469 s each on 16 vCPUs (AMD EPYC).", "r²SCAN+rVV10 single point of a slab in our DFT code, 3 runs (48 to 138 atoms): 56 to 483 s each on 16 vCPUs (AMD EPYC, Intel Xeon).", "HSE06 band edges of LaN, at listed points and over the zone, in our DFT code (2 atoms): 12 s on 16 vCPUs (Intel Xeon).", "HSE06 band edges of LaN over the zone, without and with spin–orbit coupling, each started from r²SCAN, in our DFT code (2 atoms): 69 s on 16 vCPUs (Intel Xeon).", "HSE06 band edges of BiOI, at listed points and over the zone, in our DFT code (6 atoms): 17 s on 16 vCPUs (Intel Xeon).", "HSE06 band edges of BiOI over the zone, without and with spin–orbit coupling, each started from r²SCAN, in our DFT code (6 atoms): 41 s on 16 vCPUs (Intel Xeon)."]}